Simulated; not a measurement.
{"series": "Local modes of H_i–H_i in hafnon, HfSiO₄, by charge", "what_changes": "the charge", "about": "These values are gathered from the members' own records, and the series may have further members that aren't given here. A pair of members is compared in the methods that have both. The methods disagree on it if two put it in opposite orders, each by more than any stated margin, and it's otherwise too close to tell if one is within that margin. Signs are counted likewise. A percentage is null where the mean size is within the margin. Agreement between methods doesn't show that they're right.", "quantities": [{"quantity": "the harmonic wavenumber of the highest local vibrational mode of the defect's light atoms and their neighbours, in cm⁻¹", "methods_and_checks": ["Plane-wave PAW DFT in VASP, by finite displacements, in cells of 64 to 224 sites. Each method relaxes the defect itself, on one fixed lattice. A mode counts as local only outside the host's phonon bands, so a defect with none may still vibrate faster than one whose mode lies in a gap between them. Another method's value is for the mode that is highest in r²SCAN, though it may not be that method's own highest. It's r²SCAN's value times their ratio, which may be from a smaller cell or fewer k-points. A small v is a vacancy. For modes of H, r²SCAN passed a check against 43 measured lines, mostly stretches, in Si, Ge, III–V and II–VI compounds and oxides. Taking the anharmonic fundamental where one is given, it was 3.3% off on average and 12% at worst, and its changes between defects in one host were 15% off, with the right sign in all 61 that were over 3%. Ten of those stretches have only a harmonic value, which was 5% too high on average. With the same anharmonic shifts, HSE06 was about 4% off (mostly too high), PBEsol 6% (mostly too low) and RPBE 3%."], "members": [{"member": "-2", "note": "In r²SCAN it lies 91% above the host's phonon bands. The light atom with the largest share is H (49%), which is nearest to Si at 1.56 Å and Si at 1.71 Å.", "r²SCAN": 2135.0, "HSE06": 2150.0, "PBEsol": 2090.0, "RPBE": 2105.0}, {"member": "0", "note": "In r²SCAN it lies 299% above the host's phonon bands. The light atom with the largest share is H (50%), which is nearest to H at 0.73 Å and Hf at 2.21 Å.", "r²SCAN": 4457.0, "HSE06": 4466.0, "PBEsol": 4142.0, "RPBE": 4369.0}], "agreement": {"margin": 10.0, "all methods": {"on_each_member's_sign": {"agree": 2, "disagree": 0}, "on_each_pair's_order": {"agree": 1, "disagree": 0}}, "HSE06 against r²SCAN": {"on_each_member's_sign": {"agree": 2, "disagree": 0}, "on_each_pair's_order": {"agree": 1, "disagree": 0}, "mean_difference": 12.0, "mean_absolute_difference_as_percent_of_the_mean_size": 0.4, "mean_absolute_difference_in_changes_between_members_as_percent_of_their_mean_size": 0.3}, "PBEsol against r²SCAN": {"on_each_member's_sign": {"agree": 2, "disagree": 0}, "on_each_pair's_order": {"agree": 1, "disagree": 0}, "mean_difference": -180.0, "mean_absolute_difference_as_percent_of_the_mean_size": 5.5, "mean_absolute_difference_in_changes_between_members_as_percent_of_their_mean_size": 11.6}, "RPBE against r²SCAN": {"on_each_member's_sign": {"agree": 2, "disagree": 0}, "on_each_pair's_order": {"agree": 1, "disagree": 0}, "mean_difference": -59.0, "mean_absolute_difference_as_percent_of_the_mean_size": 1.8, "mean_absolute_difference_in_changes_between_members_as_percent_of_their_mean_size": 2.5}}}]}